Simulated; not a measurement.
{"formula": "La2As4O9", "space_group": "P-1", "property": "Bader charges", "method": {"name": "r²SCAN, with Bader's analysis of the density", "program": "our DFT code", "known_error": "In our tests on over 100 crystals, our DFT code's and VASP's mean charges of an element differed by 0.01 e in the median, and by about 0.3 e at most, in perchlorates, where our DFT code's match a calculation with all the electrons."}, "notes": ["Sites are numbered by element in the order of the structure's list, and are given only where an element's atoms differ by 0.05 e or more.", "A Bader charge is not an oxidation state: in a salt it's usually smaller, and in an alloy it also counts how the atoms share the space.", "Our own script averages the atoms' charges, and gives any maximum of the density on a bond between two like atoms of a non-metal or metalloid to those atoms.", "The remaining notes are on the crystal's structure and ground state.", "The gap in r²SCAN is typically 20 to 30% too narrow, by our tests."], "caution": "The crystal's structure or ground state is in some doubt; see the notes after the results.", "structure": {"cell": {"a": 7.022, "b": 7.819, "c": 9.796, "alpha": 96.16, "beta": 104.29, "gamma": 104.54}, "sites": [["La", "2i", 0.2165, 0.0326, 0.4014], ["La", "2i", 0.2465, 0.557, 0.3801], ["As", "2i", 0.1723, 0.2794, 0.0606], ["As", "2i", 0.2548, 0.4228, 0.7125], ["As", "2i", 0.3083, 0.8464, 0.7041], ["As", "2i", 0.3177, 0.7373, 0.0811], ["O", "2i", 0.0104, 0.279, 0.6725], ["O", "2i", 0.1028, 0.8073, -0.0117], ["O", "2i", 0.1273, 0.9484, 0.6279], ["O", "2i", 0.1456, 0.6038, 0.6434], ["O", "2i", 0.1816, 0.5162, 0.1109], ["O", "2i", 0.2227, 0.253, 0.2385], ["O", "2i", 0.3424, 0.369, 0.5624], ["O", "2i", 0.3569, 0.8329, 0.2565], ["O", "2i", 0.4087, 0.8344, 0.5539]], "relaxed_in": "r²SCAN", "starting_structure": "a guess, made by putting other elements into another crystal's structure, and relaxing or resizing it with learned potentials"}, "values": {"mean_charges_e": {"La": 2.26, "As": 1.76, "O": -1.28}, "charges_of_unlike_sites_e": {"As1": 1.78, "As2": 1.72, "As3": 1.76, "As4": 1.77, "O1": -1.28, "O2": -1.24, "O3": -1.29, "O4": -1.26, "O5": -1.26, "O6": -1.3, "O7": -1.32, "O8": -1.28, "O9": -1.31}, "mean_basin_volumes_Å3": {"La": 18.1, "As": 19.5, "O": 14.8}}, "ground_state": {"method": "r²SCAN", "program": "our DFT code", "energy_above_hull_meV_per_atom": 4, "magnetic_order": "none"}, "notes_on_the_results": {"notes": ["The remaining notes are on the crystal's structure and ground state.", "Learned potentials relaxed some other structures of this formula and put them higher, and DFT didn't calculate them, so one may still be lower."]}, "run_times": {"this_property": ["Our DFT code, r²SCAN single point with Bader charges (30 atoms, 96 k-points): 40 s on 16 vCPUs (AMD EPYC)."]}}